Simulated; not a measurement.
{"material": "Cmcm NiB(110) on Fm-3m K₂O(111)", "family": "metals on semiconductors and insulators", "design": {"substrate": "K2O", "film": "NiB", "fit": 1}, "method": "One abrupt interface between two stoichiometric slabs in vacuum, at 0 K, with the film strained to the substrate. Indices are on the axes of each space group's standard setting. Each crystal was relaxed beforehand in r²SCAN+rVV10 in VASP. The learned potential PET-MAD ranked its faces and endings, and with D3 chose the arrangement, and but for magnetic metals and some other magnets set the film's thinning and inner displacements and each slab's far face, which DFT holds as they are. r²SCAN+rVV10 in our DFT code (PAW, 480 eV, dipole correction) relaxed up to 6 Å on each side of the interface, and the same atoms of each slab alone, for up to three pairs of endings. The values are those of the pair with the highest work of separation less the cost of its two cuts, which is the potential's less what the bare slabs gain in DFT. Band edges are those of the unstrained bulk crystals in HSE06, plus any spin–orbit shift from r²SCAN in VASP, lined up by the atoms' potentials in each slab's middle, and followed to the interface along any field there.", "check_against_measurements": {"summary": "The barriers were compared with published measurements on 249 pairs, whatever face was measured and with a pair's two barriers related by its measured gap, and were 0.45 eV off for electrons and 0.53 for holes (root mean square), with the largest misses on wide gaps. Their differences between two substrates under one metal beat predicting none, though for electrons only narrowly without the gaps of over 5 eV, but those between two metals on one substrate didn't: they were 0.44 eV off against 0.38, though 70% of those measured at 0.2 eV or more had the right sign. The works were compared with those of 62 pairs, mostly from liquid drops on ceramics or glass and then raised by 28% (the median by which the solid metals' calculated surface energies exceed their liquids' measured surface tensions), and were 0.76 J/m² too high on average, most of all on nitrides, SiC and diamond, and their differences were worse than predicting none (1.04 against 0.54 J/m²). The dipole is unchecked. Where two metals' barriers were calculated to differ by 0.65 eV or more, the measured difference was typically a third of that, so a ranking of metals is the calculation's, and may not hold in real contacts. The 25 electron barriers that were calculated at 0.6 eV or less, with 1.5 eV or more for holes, were 0.5 eV too low on average. About a fifth of the library was added after this comparison: most of its magnets, ordered alloys and semimetals, every crystal of over 24 atoms, and those with Pr, Nd or a noble gas. Eleven electron barriers with those metals, seven of them Cr's, were then 0.77 eV off, or 0.43 without Cr on BN, which was 2.2 eV too low. Three more were stopped unfinished.", "properties": {"electron barrier": {"bar": "missed, with an error in a change of substrate of 0.63 eV, against a bar of 0.40 and 1.31 for predicting no change", "least_change_taken_as_resolved": "0.65 eV"}, "hole barrier": {"bar": "missed, with an error in a change of substrate of 0.80 eV, against a bar of 0.40 and 1.71 for predicting no change", "least_change_taken_as_resolved": "0.8 eV"}}, "failed": {"a barrier's change between two metals on one substrate": "an error of 0.44 eV, against a bar of 0.40 and 0.38 for predicting no change", "work of separation": "an error in a change of 1.04 J/m², against a bar of 0.45 and 0.54 for predicting no change"}}, "known_limit": "Against measurements of liquid metals on crystals with a gap, this method's works of separation did worse than predicting no change. They are those of ideal, clean faces, and can be many times the measured ones, above all on diamond, SiC and nitrides. Our DFT code often warns that a k-mesh, which is shifted off Γ, lacks the crystal's symmetry. For 107 bulk crystals with that warning, the HSE06 gaps were within 0.1 eV of VASP's. Its effect on the slabs is untested.", "warnings": ["Nothing tests how far the two crystals would react in time, or whether this interface could be grown. Other faces, endings or oxygen contents can give very different values."], "caution": "Some of these results are doubtful; see the notes after them.", "substrate": {"formula": "K2O", "space_group": "Fm-3m", "lattice_lengths_A": [6.331, 6.331, 6.331], "face": "(111)", "cells_in_the_ending": 1, "outer_planes_before_relaxing": "K, O at 0.9 Å, K at 1.8 Å", "on_the_relaxed_bare_face": "each element's outermost atom lies at a depth of 0.0 Å for K and 1.0 Å for O", "hse06_gap_eV": 3.22, "r2scan_rvv10_gap_without_spin_orbit_coupling_eV": 2.21, "spin_orbit_coupling_included": false, "bare_ionisation_energy_eV": 2.76, "bare_electron_affinity_eV": -0.45}, "film": {"formula": "NiB", "space_group": "Cmcm", "lattice_lengths_A": [2.908, 7.304, 2.959], "face": "(110)", "cells_in_the_ending": 1, "outer_planes_before_relaxing": "Ni, B at 0.8 Å, B at 1.1 Å, Ni at 1.9 Å", "on_the_relaxed_bare_face": "each element's outermost atom lies at a depth of 0.0 Å for Ni and 0.5 Å for B", "note": "The lattice lengths are the unstrained crystal's, and the bare levels the strained film's.", "bare_work_function_eV": 4.81}, "fit": "6 cells of NiB(110) on 4 of K₂O(111), with [1-10] along [1-21], in 69.4 Å² and 156 atoms; the film is strained by +0.9% and −1.4% in the plane and +0.5% along its normal", "values": {"electron_barrier_eV": 2.54, "hole_barrier_eV": 0.68, "work_of_separation_J_per_m2": 0.71, "shortest_distance_across_A": 3.05, "interface_dipole_eV": 2.73}, "standard_errors": {}, "definitions": {"electron_barrier_eV": "The substrate's conduction edge less the Fermi level.", "hole_barrier_eV": "The Fermi level less the substrate's valence edge.", "work_of_separation_J_per_m2": "The energy to part the interface into two relaxed slabs, with the film still strained.", "shortest_distance_across_A": "The shortest distance between an atom of the substrate and one of the film.", "interface_dipole_eV": "How far joining raises the film's levels against the substrate's, from where a common vacuum level puts them."}, "search": ["the learned potential PET-MAD, with D3's dispersion, relaxed 32 placings, and has a work of separation of 0.90 J/m² for this one", "K₂O ends, before relaxing and in one cell of its face, in K, O at 0.9 Å, K at 1.8 Å", "NiB ends, before relaxing and in one cell of its face, in Ni, B at 0.8 Å, B at 1.1 Å, Ni at 1.9 Å"], "other_endings": [], "bonding": "shortest distance across 3.05 Å (B–K, the film's atom first); contacts within 1.17 times their covalent radii and 0.7 Å of both atoms' shortest: B–K 10.1 per nm² at 3.05–3.33 Å, Ni–K 18.7 per nm² at 3.14–3.80 Å", "structure": {"cell_A": [[0.0, 7.754, 0.0], [-8.954, 0.0, 0.0], [0.0, 0.0, 43.2]], "symbols": "K O K K O K K O K K O K K O K K O K K O K K O K K O K K O K K O K K O K K O K K O K K O K K O K K O K K O K K O K K O K Ni B B Ni Ni B B Ni Ni B B Ni Ni B B Ni Ni B B Ni Ni B B Ni Ni B B Ni Ni B B Ni Ni B B Ni Ni B B Ni Ni B B Ni Ni B B Ni Ni B B Ni Ni B B Ni Ni B B Ni Ni B B Ni Ni B B Ni Ni B B Ni Ni B B Ni Ni B B Ni Ni B B Ni Ni B B Ni Ni B B Ni Ni B B Ni", "substrate_atoms": 60, "positions_from_the_learned_potential_A": [[-2.24, 1.28, 7.32], [-4.48, 2.58, 8.36], [-4.47, 7.75, 9.27], [-4.48, 2.58, 11.1], [-4.47, 7.75, 12.01], [-2.24, 1.29, 12.91], [-4.48, 0.0, 14.73], [-2.24, 1.29, 15.65], [-4.48, 2.58, 16.56], [-2.24, 1.29, 18.39], [-4.48, 2.58, 19.24], [-4.47, 7.73, 20.22], [-4.47, 2.6, 22.04], [-4.48, 7.75, 22.85], [-2.35, 1.31, 23.98], [-4.48, 5.16, 7.32], [-6.72, 6.46, 8.36], [-6.71, 3.87, 9.27], [-6.72, 6.46, 11.1], [-6.71, 3.87, 12.01], [-4.48, 5.17, 12.91], [-6.72, 3.88, 14.73], [-4.48, 5.17, 15.65], [-6.72, 6.46, 16.56], [-4.48, 5.17, 18.39], [-6.72, 6.46, 19.24], [-6.74, 3.87, 20.22], [-6.74, 6.47, 22.1], [-6.71, 3.87, 22.84], [-4.51, 5.17, 23.92], [-6.71, 1.28, 7.32], [-8.95, 2.58, 8.36], [-8.95, 7.75, 9.27], [-0.0, 2.58, 11.1], [-8.95, 7.75, 12.01], [-6.72, 1.29, 12.91], [-0.0, 0.0, 14.73], [-6.72, 1.29, 15.65], [0.0, 2.58, 16.56], [-6.72, 1.29, 18.39], [-8.95, 2.59, 19.24], [-0.0, 0.01, 20.21], [-0.0, 2.56, 22.19], [-0.01, 7.74, 22.82], [-6.57, 1.3, 23.97], [-8.95, 5.16, 7.32], [-2.24, 6.46, 8.36], [-2.24, 3.87, 9.27], [-2.24, 6.46, 11.1], [-2.24, 3.87, 12.01], [-0.0, 5.17, 12.91], [-2.24, 3.88, 14.73], [0.0, 5.17, 15.65], [-2.24, 6.46, 16.56], [0.0, 5.17, 18.39], [-2.24, 6.46, 19.24], [-2.2, 3.88, 20.21], [-2.23, 6.46, 22.12], [-2.25, 3.87, 22.84], [-8.94, 5.2, 24.0], [-8.86, 1.21, 35.88], [-8.86, 7.04, 35.38], [-7.37, 2.23, 35.16], [-7.36, 0.23, 34.22], [-8.86, 2.19, 33.41], [-8.86, 0.26, 32.67], [-7.36, 7.08, 32.31], [-7.36, 1.29, 31.55], [-8.86, 7.11, 30.76], [-8.86, 1.32, 29.98], [-7.37, 0.38, 29.62], [-7.36, 2.34, 28.89], [-8.86, 0.43, 28.08], [-8.86, 2.3, 27.1], [-7.37, 1.36, 26.93], [-7.37, 7.19, 26.45], [-8.86, 5.08, 35.88], [-8.86, 3.16, 35.38], [-7.37, 6.11, 35.16], [-7.36, 4.1, 34.22], [-8.86, 6.07, 33.41], [-8.86, 4.14, 32.67], [-7.36, 3.21, 32.31], [-7.36, 5.17, 31.55], [-8.85, 3.23, 30.76], [-8.86, 5.19, 29.98], [-7.37, 4.26, 29.62], [-7.37, 6.21, 28.89], [-8.86, 4.29, 28.07], [-8.86, 6.18, 27.18], [-7.37, 5.23, 26.9], [-7.35, 3.32, 26.4], [-2.89, 1.21, 35.88], [-2.89, 7.04, 35.38], [-1.4, 2.23, 35.16], [-1.39, 0.23, 34.22], [-2.89, 2.19, 33.41], [-2.89, 0.26, 32.67], [-1.39, 7.08, 32.31], [-1.39, 1.29, 31.55], [-2.88, 7.11, 30.76], [-2.89, 1.31, 29.98], [-1.4, 0.38, 29.62], [-1.4, 2.34, 28.89], [-2.9, 0.42, 28.08], [-2.89, 2.3, 27.18], [-1.4, 1.36, 26.92], [-1.39, 7.19, 26.44], [-2.89, 5.08, 35.88], [-2.89, 3.16, 35.38], [-1.4, 6.11, 35.16], [-1.39, 4.1, 34.22], [-2.89, 6.07, 33.41], [-2.89, 4.14, 32.67], [-1.39, 3.21, 32.31], [-1.39, 5.17, 31.55], [-2.88, 3.23, 30.76], [-2.89, 5.19, 29.98], [-1.39, 4.26, 29.62], [-1.39, 6.21, 28.89], [-2.88, 4.3, 28.09], [-2.89, 6.17, 27.12], [-1.4, 5.23, 26.9], [-1.41, 3.32, 26.4], [-5.87, 1.21, 35.88], [-5.87, 7.04, 35.38], [-4.38, 2.23, 35.16], [-4.38, 0.23, 34.22], [-5.87, 2.19, 33.41], [-5.87, 0.26, 32.67], [-4.38, 7.08, 32.31], [-4.38, 1.29, 31.55], [-5.87, 7.11, 30.76], [-5.87, 1.31, 29.99], [-4.38, 0.38, 29.62], [-4.38, 2.34, 28.89], [-5.86, 0.42, 28.08], [-5.88, 2.3, 27.17], [-4.39, 1.35, 26.89], [-4.39, 7.2, 26.4], [-5.87, 5.08, 35.88], [-5.87, 3.16, 35.38], [-4.38, 6.11, 35.16], [-4.38, 4.1, 34.22], [-5.87, 6.07, 33.41], [-5.87, 4.14, 32.67], [-4.38, 3.21, 32.31], [-4.38, 5.17, 31.55], [-5.87, 3.23, 30.76], [-5.87, 5.19, 29.99], [-4.38, 4.26, 29.62], [-4.38, 6.21, 28.89], [-5.88, 4.3, 28.09], [-5.87, 6.17, 27.14], [-4.38, 5.24, 26.94], [-4.38, 3.31, 26.46]], "relaxed_positions_A": [[-2.24, 1.28, 7.32], [-4.48, 2.58, 8.36], [-4.47, 7.75, 9.27], [-4.48, 2.58, 11.1], [-4.47, 7.75, 12.01], [-2.24, 1.29, 12.91], [-4.48, 0.0, 14.73], [-2.24, 1.29, 15.65], [-4.48, 2.58, 16.56], [-2.24, 1.29, 18.39], [-4.48, 2.58, 19.28], [-4.47, 7.73, 20.21], [-4.47, 2.58, 22.04], [-4.48, 7.73, 22.86], [-2.34, 1.3, 23.97], [-4.48, 5.16, 7.32], [-6.72, 6.46, 8.36], [-6.71, 3.87, 9.27], [-6.72, 6.46, 11.1], [-6.71, 3.87, 12.01], [-4.48, 5.17, 12.91], [-6.72, 3.88, 14.73], [-4.48, 5.17, 15.65], [-6.72, 6.46, 16.56], [-4.48, 5.17, 18.39], [-6.72, 6.46, 19.28], [-6.74, 3.87, 20.21], [-6.73, 6.45, 22.09], [-6.71, 3.84, 22.86], [-4.5, 5.14, 23.91], [-6.71, 1.28, 7.32], [-8.95, 2.58, 8.36], [-8.95, 7.75, 9.27], [-0.0, 2.58, 11.1], [-8.95, 7.75, 12.01], [-6.72, 1.29, 12.91], [0.0, 0.0, 14.73], [-6.72, 1.29, 15.65], [0.0, 2.58, 16.56], [-6.72, 1.29, 18.39], [-8.95, 2.58, 19.27], [-0.01, 0.0, 20.21], [-0.0, 2.55, 22.18], [-0.0, 7.71, 22.84], [-6.61, 1.29, 23.95], [-8.95, 5.16, 7.32], [-2.24, 6.46, 8.36], [-2.24, 3.87, 9.27], [-2.24, 6.46, 11.1], [-2.24, 3.87, 12.01], [0.0, 5.17, 12.91], [-2.24, 3.88, 14.73], [0.0, 5.17, 15.65], [-2.24, 6.46, 16.56], [0.0, 5.17, 18.39], [-2.24, 6.46, 19.28], [-2.21, 3.87, 20.21], [-2.23, 6.44, 22.12], [-2.25, 3.84, 22.85], [-8.94, 5.2, 23.99], [-8.86, 1.25, 35.9], [-8.86, 7.08, 35.4], [-7.37, 2.27, 35.18], [-7.37, 0.27, 34.24], [-8.86, 2.23, 33.43], [-8.86, 0.31, 32.69], [-7.37, 7.13, 32.33], [-7.36, 1.34, 31.56], [-8.86, 7.13, 30.78], [-8.86, 1.34, 29.98], [-7.36, 0.4, 29.63], [-7.36, 2.36, 28.91], [-8.86, 0.45, 28.07], [-8.86, 2.25, 27.01], [-7.36, 1.38, 26.94], [-7.37, 7.2, 26.45], [-8.86, 5.13, 35.9], [-8.86, 3.21, 35.4], [-7.37, 6.15, 35.18], [-7.37, 4.15, 34.24], [-8.86, 6.11, 33.43], [-8.86, 4.18, 32.69], [-7.37, 3.25, 32.33], [-7.36, 5.21, 31.56], [-8.86, 3.25, 30.78], [-8.86, 5.21, 29.98], [-7.37, 4.27, 29.63], [-7.37, 6.24, 28.91], [-8.86, 4.31, 28.05], [-8.86, 6.15, 27.11], [-7.37, 5.25, 26.91], [-7.36, 3.33, 26.41], [-2.89, 1.25, 35.9], [-2.89, 7.08, 35.4], [-1.4, 2.27, 35.18], [-1.4, 0.27, 34.24], [-2.89, 2.23, 33.43], [-2.89, 0.31, 32.69], [-1.4, 7.13, 32.33], [-1.39, 1.34, 31.56], [-2.89, 7.13, 30.78], [-2.89, 1.33, 29.98], [-1.4, 0.4, 29.63], [-1.4, 2.36, 28.91], [-2.9, 0.44, 28.06], [-2.89, 2.28, 27.1], [-1.4, 1.38, 26.93], [-1.39, 7.2, 26.44], [-2.89, 5.13, 35.9], [-2.89, 3.21, 35.4], [-1.4, 6.15, 35.18], [-1.4, 4.15, 34.24], [-2.89, 6.11, 33.43], [-2.89, 4.18, 32.69], [-1.4, 3.25, 32.33], [-1.39, 5.21, 31.56], [-2.89, 3.25, 30.78], [-2.89, 5.21, 29.98], [-1.39, 4.27, 29.63], [-1.39, 6.24, 28.91], [-2.88, 4.32, 28.07], [-2.89, 6.14, 27.04], [-1.39, 5.25, 26.91], [-1.4, 3.33, 26.42], [-5.88, 1.25, 35.9], [-5.87, 7.08, 35.4], [-4.38, 2.27, 35.18], [-4.38, 0.27, 34.24], [-5.87, 2.23, 33.43], [-5.87, 0.31, 32.69], [-4.38, 7.13, 32.33], [-4.38, 1.34, 31.56], [-5.87, 7.13, 30.78], [-5.87, 1.33, 29.98], [-4.38, 0.4, 29.63], [-4.38, 2.36, 28.91], [-5.86, 0.44, 28.06], [-5.88, 2.28, 27.09], [-4.38, 1.37, 26.89], [-4.38, 7.21, 26.4], [-5.88, 5.13, 35.9], [-5.87, 3.21, 35.4], [-4.38, 6.15, 35.18], [-4.38, 4.15, 34.24], [-5.87, 6.11, 33.43], [-5.87, 4.18, 32.69], [-4.38, 3.25, 32.33], [-4.38, 5.21, 31.56], [-5.87, 3.25, 30.78], [-5.87, 5.21, 29.98], [-4.38, 4.28, 29.63], [-4.38, 6.24, 28.91], [-5.88, 4.32, 28.06], [-5.87, 6.14, 27.06], [-4.38, 5.26, 26.95], [-4.38, 3.32, 26.47]], "largest_force_eV_per_A": 0.025}, "notes_on_the_results": {"warnings": ["Alone, the slab of K₂O has states deep in its gap, as a face that isn't fully reconstructed does. Its bare levels, the dipole and the work may therefore be far from a real surface's, and so may the line-up where the crystals hardly bond."]}, "run_times": ["structure search with the learned potential PET-MAD and D3 (156 atoms): 306 s on 16 vCPUs (AMD EPYC).", "r²SCAN+rVV10 potentials and edges of a bulk crystal in our DFT code (3 atoms): 8 s on 16 vCPUs (AMD EPYC).", "HSE06 band edges of a bulk crystal in our DFT code (3 atoms): 5 s on 16 vCPUs (AMD EPYC).", "r²SCAN+rVV10 relaxation of a slab in our DFT code, 3 runs (60 to 156 atoms): 36 to 391 s each on 16 vCPUs (Intel Xeon).", "r²SCAN+rVV10 single point of a slab in our DFT code, 3 runs (60 to 156 atoms): 42 to 360 s each on 16 vCPUs (AMD EPYC, Intel Xeon)."]}